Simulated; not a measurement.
{"formula": "K4As2O7", "space_group": "C2/c", "property": "Bader charges", "method": {"name": "r²SCAN, with Bader's analysis of the density", "program": "our DFT code", "known_error": "In our tests on over 100 crystals, our DFT code's and VASP's mean charges of an element differed by 0.01 e in the median, and by about 0.3 e at most, in perchlorates, where our DFT code's match a calculation with all the electrons."}, "notes": ["A Bader charge is not an oxidation state: in a salt it's usually smaller, and in an alloy it also counts how the atoms share the space.", "Our own script averages the atoms' charges, and gives any maximum of the density on a bond between two like atoms of a non-metal or metalloid to those atoms.", "The remaining notes are on the crystal's structure and ground state.", "The gap in r²SCAN is typically 20 to 30% too narrow, by our tests."], "caution": "The crystal's structure or ground state is in some doubt; see the notes after the results.", "values": {"mean_charges_e": {"K": 0.87, "As": 2.75, "O": -1.28}, "mean_basin_volumes_Å3": {"K": 20.8, "As": 8.4, "O": 19.3}}, "structure": {"cell": {"a": 6.489, "b": 11.19, "c": 13.191, "beta": 95.2}, "sites": [["K", "8f", 0.1551, 0.1927, 0.3751], ["K", "8f", 0.2025, 0.4667, 0.8998], ["As", "8f", 0.1455, 0.1358, 0.8545], ["O", "4e", 0, 0.9407, 0.25], ["O", "8f", 0.0277, 0.161, 0.5612], ["O", "8f", 0.1826, 0.4689, 0.1056], ["O", "8f", 0.2505, 0.2581, 0.8089]], "relaxed_in": "r²SCAN", "starting_structure": "a guess, made by putting other elements into another crystal's structure, and relaxing or resizing it with learned potentials"}, "ground_state": {"method": "r²SCAN", "program": "our DFT code", "energy_above_hull_meV_per_atom": 0, "magnetic_order": "none"}, "notes_on_the_results": {"notes": ["The remaining notes are on the crystal's structure and ground state.", "Learned potentials relaxed some other structures of this formula and put them higher, and DFT didn't calculate them, so one may still be lower."]}, "run_times": {"this_property": ["Our DFT code, r²SCAN single point with Bader charges (26 atoms, 108 k-points): 20 s on 16 vCPUs (Intel Xeon)."]}}